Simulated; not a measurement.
{"formula": "FrTaN2", "space_group": "I-42d", "property": "band gap", "method": {"name": "HSE06, without phonons or spin–orbit coupling, but for the values that name the coupling", "program": "dft", "known_error": "In our tests on 150 semiconductors to which it gave 1 to 4 eV, HSE06 missed the measured gap by 0.3 eV on average, and was up to about 1 eV too narrow in ionic ones."}, "notes": ["HSE06's band edges were sought on its k-mesh, at points where the ground state's bands lie at or near their edges, and where its own levels pointed to a narrower gap. So a place that symmetry doesn't fix is usually taken from those bands, and is only rough.", "The change that spin–orbit coupling makes to the gap is from HSE06 made self-consistent with it.", "In our tests on 16 gaps under 4 eV, HSE06 with the coupling was 0.2 eV narrower than measured on average, and it can be 1 eV narrower in an ionic crystal.", "Coordinates of k are in the reciprocal axes of the conventional cell.", "The remaining notes are on the crystal's structure and ground state.", "Nearly all the compounds of Fr from which the hull is built are copies of like elements' compounds, so a missing competing phase is likelier than usual."], "structure": {"cell": {"a": 6.298, "c": 8.91}, "sites": [["Fr", "4a", 0, 0, 0], ["Ta", "4b", 0, 0, 0.5], ["N", "8d", 0.4877, 0.25, 0.125]], "relaxed_in": "r²SCAN", "starting_structure": "a guess, made by putting other elements into another crystal's structure, with its cell estimated from like compounds, by learned potentials and a fit to DFT's volumes"}, "values": {"band_gap_eV": 3.12, "gap_type": "indirect, but nearly direct", "valence_top_at": "zone-boundary point k = (0.5, 0, 0.5)", "conduction_bottom_at": "near k = (0, 0, 0.1)", "least_direct_gap_eV": 3.13, "least_direct_gap_at": "Γ", "band_gap_with_spin_orbit_eV": 3.06, "gap_type_with_spin_orbit": "direct, or nearly so", "least_direct_gap_with_spin_orbit_eV": 3.06}, "ground_state": {"method": "r²SCAN", "program": "dft", "energy_above_hull_meV_per_atom": 0, "band_gap_eV": 2.51, "band_gap_with_spin_orbit_eV": 2.44, "magnetic_order": "none"}, "run_times": {"this_property": ["HSE06 single point with band energies, 2 runs (8 atoms, bands at 2 k-points): 12 s (3×3×3 k-mesh) and 24 s (75 k-points) on 16 vCPUs (Intel Xeon).", "HSE06+SOC single point with band energies (8 atoms, 3×3×3 k-mesh, bands at 2 k-points): 3.5 min on 32 vCPUs (Intel Xeon).", "Together these used 2.1 vCPU-hours."]}}